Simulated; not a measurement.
{"material": "Fm-3m Rb₂SnCl₆(100) on R-3m ScAlCO(01-12)", "family": "junctions of semiconductors and insulators", "design": {"substrate": "ScAlCO", "film": "Rb2SnCl6", "fit": 1}, "method": "One abrupt interface between two stoichiometric slabs in vacuum, at 0 K, with the film strained to the substrate. Indices are on the axes of each space group's standard setting. Each crystal was relaxed beforehand in r²SCAN+rVV10 in VASP. The learned potential PET-MAD ranked its faces and endings, and with D3 chose the arrangement, and but for magnetic metals and some other magnets set the film's thinning and inner displacements and each slab's far face, which DFT holds as they are. r²SCAN+rVV10 in our DFT code (PAW, 480 eV, dipole correction) relaxed up to 6 Å on each side of the interface, and the same atoms of each slab alone, for up to three pairs of endings. The values are those of the pair with the highest work of separation less the cost of its two cuts, which is the potential's less what the bare slabs gain in DFT. Band edges are those of the unstrained bulk crystals in HSE06, plus any spin–orbit shift from r²SCAN in VASP, lined up by the atoms' potentials in each slab's middle, and followed to the interface along any field there.", "check_against_measurements": {"summary": "The valence offsets were compared with published measurements on 103 pairs, whatever face was measured, and the conduction offsets on 40, many of them derived from measured gaps. They were 0.91 and 0.93 eV off (root mean square). Half of the valence offsets were within 0.38 eV, but 19 missed by over 1 eV, and the worst by 3.9 eV. Sorted afterwards, those with a face that is said to be made neutral by a partly filled plane, or with a warning of a field, did no better than predicting no change, and those with a gap of over 6 eV were about 1.2 eV off. The work and the dipole are unchecked. About a fifth of the library was added after this comparison: most of its magnets, ordered alloys and semimetals, every crystal of over 24 atoms, and those with Pr, Nd or a noble gas.", "properties": {"valence offset": {"bar": "missed, with a mean error in a change of 0.92 eV, against a bar of 0.35 and 1.76 for predicting no change", "least_change_taken_as_resolved": "0.95 eV"}, "conduction offset": {"bar": "missed, with a mean error in a change of 0.70 eV, against a bar of 0.35 and 1.42 for predicting no change", "least_change_taken_as_resolved": "0.95 eV"}}}, "known_limit": "Our DFT code often warns that a k-mesh, which is shifted off Γ, lacks the crystal's symmetry. For 107 bulk crystals with that warning, the HSE06 gaps were within 0.1 eV of VASP's. Its effect on the slabs is untested.", "warnings": ["Nothing tests how far the two crystals would react in time, or whether this interface could be grown. Other faces, endings or oxygen contents can give very different values."], "caution": "Some of these results are doubtful; see the notes after them.", "substrate": {"formula": "ScAlCO", "space_group": "R-3m", "lattice_lengths_A": [3.268, 3.268, 30.049], "face": "(01-12)", "cells_in_the_ending": 1, "outer_planes_before_relaxing": "Al, O at 0.3 Å, C at 0.8 Å, Sc₂ at 1.5 Å (the cut goes through a plane of Al₂O, and leaves it partly filled, with Al)", "on_the_relaxed_bare_face": "each element's outermost atom lies at a depth of 0.0 Å for Al, 0.1 Å for O, 0.4 Å for C and 1.1 Å for Sc", "hse06_gap_eV": 1.17, "r2scan_rvv10_gap_without_spin_orbit_coupling_eV": 0.6, "spin_orbit_coupling_included": false, "bare_ionisation_energy_eV": 3.65, "bare_electron_affinity_eV": 2.48}, "film": {"formula": "Rb2SnCl6", "space_group": "Fm-3m", "lattice_lengths_A": [10.023, 10.023, 10.023], "face": "(100)", "cells_in_the_ending": 1, "outer_planes_before_relaxing": "RbCl, SnCl₄ at 2.5 Å (the cut goes through a plane of Rb₂Cl₂, and leaves it partly filled, with RbCl)", "on_the_relaxed_bare_face": "each element's outermost atom lies at a depth of 0.0 Å for Cl, 0.4 Å for Rb and 2.5 Å for Sn", "note": "The lattice lengths are the unstrained crystal's, and the bare levels the strained film's.", "hse06_gap_eV": 3.78, "r2scan_rvv10_gap_without_spin_orbit_coupling_eV": 2.93, "spin_orbit_coupling_included": true, "bare_ionisation_energy_eV": 6.76, "bare_electron_affinity_eV": 2.99}, "fit": "2 cells of Rb₂SnCl₆(100) on 3 of ScAlCO(01-12), with [010] along [2-1-10], in 99.9 Å² and 264 atoms; the film is strained by +1.7% and −2.2% in the plane and +0.6% along its normal", "values": {"valence_offset_eV": -3.73, "conduction_offset_eV": -1.13, "work_of_separation_J_per_m2": 0.18, "shortest_distance_across_A": 2.35, "interface_dipole_eV": -0.62, "alignment": "staggered (type II), with the lower conduction edge in Rb₂SnCl₆ and the higher valence edge in ScAlCO"}, "standard_errors": {"valence_offset_eV": 0.2, "conduction_offset_eV": 0.2, "interface_dipole_eV": 0.2}, "definitions": {"valence_offset_eV": "The film's valence edge less the substrate's.", "conduction_offset_eV": "The film's conduction edge less the substrate's.", "work_of_separation_J_per_m2": "The energy to part the interface into two relaxed slabs, with the film still strained.", "shortest_distance_across_A": "The shortest distance between an atom of the substrate and one of the film.", "interface_dipole_eV": "How far joining raises the film's levels against the substrate's, from where a common vacuum level puts them.", "standard_errors": "Rough allowances for tied endings, a field in a slab, charge in r²SCAN's bands or a semimetal's gap on the k-mesh. They aren't statistical, and leave out the method's own error."}, "search": ["the learned potential PET-MAD, with D3's dispersion, relaxed 32 placings, and has a work of separation of 0.30 J/m² for this one", "ScAlCO ends, before relaxing and in one cell of its face, in Al, O at 0.3 Å, C at 0.8 Å, Sc₂ at 1.5 Å (the cut goes through a plane of Al₂O, and leaves it partly filled, with Al)", "Rb₂SnCl₆ ends, before relaxing and in one cell of its face, in RbCl, SnCl₄ at 2.5 Å (the cut goes through a plane of Rb₂Cl₂, and leaves it partly filled, with RbCl)"], "other_endings": [], "bonding": "shortest distance across 2.35 Å (Cl–Al, the film's atom first); contacts within 1.17 times their covalent radii and 0.7 Å of both atoms' shortest: Cl–Al 1.0 per nm² at 2.35 Å, Cl–Sc 1.0 per nm² at 2.85 Å, Rb–O 1.0 per nm² at 2.94 Å, Rb–C 1.0 per nm² at 3.38 Å, Rb–Sc 2.0 per nm² at 3.92–3.93 Å", "structure": {"cell_A": [[9.805, 0.0, 0.0], [0.0, 10.192, 0.0], [0.0, 0.0, 57.6]], "symbols": "Al O C Sc Sc C O Al Al O C Sc Sc C O Al Al O C Sc Sc C O Al Al O C Sc Sc C O Al Al O C Sc Sc C O Al Al O C Sc Sc C O Al Al O C Sc Sc C O Al Al O C Sc Sc C O Al Al O C Sc Sc C O Al Al O C Sc Sc C O Al Al O C Sc Sc C O Al Al O C Sc Sc C O Al Al O C Sc Sc C O Al Al O C Sc Sc C O Al Al O C Sc Sc C O Al Al O C Sc Sc C O Al Al O C Sc Sc C O Al Al O C Sc Sc C O Al Al O C Sc Sc C O Al Al O C Sc Sc C O Al Al O C Sc Sc C O Al Al O C Sc Sc C O Al Al O C Sc Sc C O Al Al O C Sc Sc C O Al Rb Cl Sn Cl Cl Cl Cl Cl Rb Rb Cl Sn Cl Cl Cl Cl Cl Rb Rb Cl Sn Cl Cl Cl Cl Cl Rb Rb Cl Sn Cl Cl Cl Cl Cl Rb Rb Cl Sn Cl Cl Cl Cl Cl Rb Rb Cl Sn Cl Cl Cl Cl Cl Rb Rb Cl Sn Cl Cl Cl Cl Cl Rb Rb Cl Sn Cl Cl Cl Cl Cl Rb", "substrate_atoms": 192, "positions_from_the_learned_potential_A": [[0.0, 9.09, 6.77], [9.8, 7.31, 6.86], [1.63, 9.97, 7.22], [1.63, 6.6, 7.91], [9.8, 1.52, 7.9], [1.63, 2.94, 8.55], [0.0, 5.7, 8.99], [1.63, 9.67, 9.25], [9.8, 3.89, 9.28], [1.63, 7.84, 9.56], [0.0, 0.34, 9.99], [9.81, 6.98, 10.68], [1.63, 1.98, 10.67], [0.0, 3.58, 11.32], [1.63, 6.24, 11.79], [0.0, 10.18, 11.99], [1.63, 4.44, 12.11], [0.0, 8.38, 12.33], [1.63, 0.86, 12.78], [1.63, 7.57, 13.44], [0.0, 2.48, 13.44], [1.63, 4.09, 14.1], [0.0, 6.76, 14.55], [1.63, 0.51, 14.77], [0.0, 4.96, 14.89], [1.63, 8.9, 15.11], [0.0, 1.39, 15.56], [0.0, 8.1, 16.22], [1.63, 3.0, 16.22], [0.0, 4.61, 16.88], [1.63, 7.29, 17.33], [0.0, 1.04, 17.55], [1.63, 5.49, 17.67], [0.0, 9.43, 17.89], [1.63, 1.91, 18.35], [1.63, 8.62, 19.0], [0.0, 3.52, 19.0], [1.63, 5.14, 19.66], [0.0, 7.81, 20.11], [1.63, 1.56, 20.33], [3.27, 6.01, 20.45], [1.63, 9.95, 20.67], [0.0, 2.44, 21.13], [0.0, 9.14, 21.78], [1.63, 4.05, 21.78], [3.27, 5.66, 22.44], [1.63, 8.34, 22.9], [9.8, 2.09, 23.1], [1.64, 6.53, 23.24], [3.3, 0.29, 23.43], [1.64, 2.92, 23.9], [1.64, 9.79, 24.52], [9.8, 4.54, 24.55], [1.64, 6.16, 25.21], [0.01, 8.86, 25.6], [1.63, 2.64, 25.95], [3.26, 7.04, 25.98], [1.63, 0.82, 26.24], [0.0, 3.6, 26.65], [0.01, 10.02, 27.27], [1.62, 5.05, 27.29], [3.26, 6.74, 28.01], [1.61, 9.42, 28.39], [1.62, 7.61, 28.6], [3.27, 9.09, 6.77], [3.27, 7.31, 6.86], [4.9, 9.97, 7.22], [4.9, 6.6, 7.91], [3.27, 1.52, 7.9], [4.9, 2.94, 8.55], [3.27, 5.7, 8.99], [4.9, 9.67, 9.25], [3.27, 3.89, 9.28], [4.9, 7.84, 9.56], [3.27, 0.34, 9.99], [3.27, 6.98, 10.68], [4.9, 1.98, 10.67], [3.27, 3.58, 11.32], [4.9, 6.24, 11.79], [3.27, 10.18, 11.99], [4.9, 4.44, 12.11], [3.27, 8.38, 12.33], [4.9, 0.86, 12.78], [4.9, 7.57, 13.44], [3.27, 2.48, 13.44], [4.9, 4.09, 14.1], [3.27, 6.76, 14.55], [4.9, 0.51, 14.77], [3.27, 4.96, 14.89], [4.9, 8.9, 15.11], [3.27, 1.39, 15.56], [3.27, 8.1, 16.22], [4.9, 3.0, 16.22], [3.27, 4.61, 16.88], [4.9, 7.29, 17.33], [3.27, 1.04, 17.55], [4.9, 5.49, 17.67], [3.27, 9.43, 17.89], [4.9, 1.91, 18.35], [4.9, 8.62, 19.0], [3.27, 3.52, 19.0], [4.9, 5.14, 19.66], [3.27, 7.81, 20.11], [4.9, 1.56, 20.33], [6.54, 6.01, 20.45], [4.9, 9.95, 20.67], [3.27, 2.44, 21.13], [3.27, 9.14, 21.78], [4.9, 4.05, 21.78], [6.54, 5.66, 22.44], [4.9, 8.34, 22.9], [3.28, 2.09, 23.1], [4.9, 6.53, 23.24], [6.52, 0.29, 23.44], [4.9, 2.95, 23.89], [4.93, 9.69, 24.6], [3.27, 4.54, 24.55], [4.9, 6.19, 25.23], [3.25, 8.87, 25.66], [4.89, 2.64, 25.93], [6.54, 7.07, 25.97], [4.89, 0.84, 26.26], [3.27, 3.6, 26.67], [3.26, 10.07, 27.34], [4.92, 5.01, 27.3], [6.53, 6.68, 27.98], [4.92, 9.38, 28.34], [4.92, 7.61, 28.41], [6.54, 9.09, 6.77], [6.54, 7.31, 6.86], [8.17, 9.97, 7.22], [8.17, 6.6, 7.91], [6.54, 1.52, 7.9], [8.17, 2.94, 8.55], [6.54, 5.7, 8.99], [8.17, 9.67, 9.25], [6.54, 3.89, 9.28], [8.17, 7.84, 9.56], [6.54, 0.34, 9.99], [6.54, 6.98, 10.68], [8.17, 1.98, 10.67], [6.54, 3.58, 11.32], [8.17, 6.24, 11.79], [6.54, 10.18, 11.99], [8.17, 4.44, 12.11], [6.54, 8.38, 12.33], [8.17, 0.86, 12.78], [8.17, 7.57, 13.44], [6.54, 2.48, 13.44], [8.17, 4.09, 14.1], [6.54, 6.76, 14.55], [8.17, 0.51, 14.77], [6.54, 4.96, 14.89], [8.17, 8.9, 15.11], [6.54, 1.39, 15.56], [6.54, 8.1, 16.22], [8.17, 3.0, 16.22], [6.54, 4.61, 16.88], [8.17, 7.29, 17.33], [6.54, 1.04, 17.55], [8.17, 5.49, 17.67], [6.54, 9.43, 17.89], [8.17, 1.91, 18.35], [8.17, 8.62, 19.0], [6.54, 3.52, 19.0], [8.17, 5.14, 19.66], [6.54, 7.81, 20.11], [8.17, 1.56, 20.33], [9.81, 6.01, 20.45], [8.17, 9.95, 20.67], [6.54, 2.44, 21.13], [6.54, 9.14, 21.78], [8.17, 4.05, 21.78], [9.81, 5.66, 22.44], [8.17, 8.34, 22.9], [6.53, 2.09, 23.11], [8.17, 6.53, 23.24], [9.79, 0.29, 23.42], [8.17, 2.94, 23.89], [8.14, 9.73, 24.57], [6.54, 4.55, 24.55], [8.17, 6.17, 25.21], [6.55, 8.9, 25.7], [8.18, 2.64, 25.93], [9.8, 7.04, 25.94], [8.19, 0.83, 26.27], [6.54, 3.59, 26.62], [6.54, 0.17, 27.54], [8.17, 4.99, 27.33], [0.01, 6.75, 27.93], [8.19, 9.35, 28.36], [8.16, 7.58, 28.39], [8.72, 4.91, 50.42], [1.38, 2.37, 50.83], [1.41, 2.39, 48.37], [3.84, 2.36, 48.37], [8.77, 2.42, 48.33], [1.42, 4.83, 48.34], [1.38, 10.14, 48.3], [1.42, 2.41, 45.92], [3.85, 4.95, 45.83], [8.76, 4.95, 45.76], [1.4, 7.49, 45.73], [1.41, 7.5, 43.28], [8.74, 2.38, 43.28], [3.87, 2.42, 43.28], [1.43, 9.95, 43.28], [1.39, 5.04, 43.28], [1.4, 7.5, 40.84], [8.76, 4.95, 40.76], [3.86, 4.95, 40.76], [1.41, 2.4, 40.68], [1.41, 2.4, 38.24], [3.84, 2.38, 38.24], [8.78, 2.42, 38.24], [1.43, 4.85, 38.24], [1.39, 10.14, 38.24], [1.4, 2.39, 35.75], [3.79, 5.01, 35.94], [8.69, 4.91, 35.79], [1.44, 7.48, 35.9], [1.46, 7.44, 33.53], [8.7, 2.46, 32.7], [3.94, 1.94, 31.76], [1.61, 9.88, 33.38], [1.31, 5.0, 33.39], [1.35, 7.45, 30.88], [3.25, 4.87, 30.84], [3.82, 10.01, 50.42], [6.29, 7.46, 50.83], [6.31, 7.49, 48.37], [8.75, 7.45, 48.37], [3.87, 7.52, 48.33], [6.33, 9.93, 48.34], [6.28, 5.04, 48.3], [6.32, 7.5, 45.92], [8.76, 10.04, 45.83], [3.86, 10.05, 45.76], [6.31, 2.4, 45.73], [6.31, 2.4, 43.28], [3.84, 7.48, 43.28], [8.78, 7.52, 43.28], [6.33, 4.85, 43.28], [6.29, 10.14, 43.28], [6.31, 2.4, 40.84], [3.86, 10.04, 40.76], [8.76, 10.05, 40.76], [6.31, 7.5, 40.68], [6.31, 7.5, 38.24], [8.74, 7.48, 38.24], [3.87, 7.52, 38.24], [6.33, 9.95, 38.24], [6.29, 5.04, 38.24], [6.31, 7.5, 35.76], [8.75, 10.07, 35.79], [3.94, 10.08, 35.81], [5.88, 2.7, 34.67], [6.29, 2.24, 32.29], [3.86, 7.25, 33.24], [8.84, 7.56, 33.31], [6.3, 4.56, 31.59], [6.43, 10.04, 32.75], [6.8, 1.7, 29.64], [9.23, 10.05, 31.03]], "relaxed_positions_A": [[0.0, 9.09, 6.77], [9.8, 7.31, 6.86], [1.63, 9.97, 7.22], [1.63, 6.6, 7.91], [9.8, 1.52, 7.9], [1.63, 2.94, 8.55], [0.0, 5.7, 8.99], [1.63, 9.67, 9.25], [9.8, 3.89, 9.28], [1.63, 7.84, 9.56], [0.0, 0.34, 9.99], [9.81, 6.98, 10.68], [1.63, 1.98, 10.67], [0.0, 3.58, 11.32], [1.63, 6.24, 11.79], [0.0, 10.18, 11.99], [1.63, 4.44, 12.11], [0.0, 8.38, 12.33], [1.63, 0.86, 12.78], [1.63, 7.57, 13.44], [0.0, 2.48, 13.44], [1.63, 4.09, 14.1], [0.0, 6.76, 14.55], [1.63, 0.51, 14.77], [0.0, 4.96, 14.89], [1.63, 8.9, 15.11], [0.0, 1.39, 15.56], [0.0, 8.1, 16.22], [1.63, 3.0, 16.22], [0.0, 4.61, 16.88], [1.63, 7.29, 17.33], [0.0, 1.04, 17.55], [1.63, 5.49, 17.67], [0.0, 9.43, 17.89], [1.63, 1.91, 18.35], [1.63, 8.62, 19.0], [0.0, 3.52, 19.0], [1.63, 5.14, 19.66], [0.0, 7.81, 20.11], [1.63, 1.56, 20.33], [3.27, 6.01, 20.45], [1.63, 9.95, 20.67], [0.0, 2.44, 21.13], [0.0, 9.14, 21.78], [1.63, 4.05, 21.78], [3.27, 5.66, 22.44], [1.63, 8.34, 22.9], [9.8, 2.08, 23.11], [1.64, 6.53, 23.24], [3.29, 0.28, 23.44], [1.64, 2.94, 23.9], [1.64, 9.76, 24.52], [9.8, 4.53, 24.55], [1.64, 6.15, 25.22], [0.01, 8.86, 25.61], [1.63, 2.62, 25.94], [3.26, 7.04, 25.99], [1.63, 0.81, 26.23], [0.0, 3.58, 26.66], [0.01, 10.04, 27.27], [1.62, 5.04, 27.27], [3.26, 6.73, 28.02], [1.62, 9.42, 28.38], [1.62, 7.62, 28.58], [3.27, 9.09, 6.77], [3.27, 7.31, 6.86], [4.9, 9.97, 7.22], [4.9, 6.6, 7.91], [3.27, 1.52, 7.9], [4.9, 2.94, 8.55], [3.27, 5.7, 8.99], [4.9, 9.67, 9.25], [3.27, 3.89, 9.28], [4.9, 7.84, 9.56], [3.27, 0.34, 9.99], [3.27, 6.98, 10.68], [4.9, 1.98, 10.67], [3.27, 3.58, 11.32], [4.9, 6.24, 11.79], [3.27, 10.18, 11.99], [4.9, 4.44, 12.11], [3.27, 8.38, 12.33], [4.9, 0.86, 12.78], [4.9, 7.57, 13.44], [3.27, 2.48, 13.44], [4.9, 4.09, 14.1], [3.27, 6.76, 14.55], [4.9, 0.51, 14.77], [3.27, 4.96, 14.89], [4.9, 8.9, 15.11], [3.27, 1.39, 15.56], [3.27, 8.1, 16.22], [4.9, 3.0, 16.22], [3.27, 4.61, 16.88], [4.9, 7.29, 17.33], [3.27, 1.04, 17.55], [4.9, 5.49, 17.67], [3.27, 9.43, 17.89], [4.9, 1.91, 18.35], [4.9, 8.62, 19.0], [3.27, 3.52, 19.0], [4.9, 5.14, 19.66], [3.27, 7.81, 20.11], [4.9, 1.56, 20.33], [6.54, 6.01, 20.45], [4.9, 9.95, 20.67], [3.27, 2.44, 21.13], [3.27, 9.14, 21.78], [4.9, 4.05, 21.78], [6.54, 5.66, 22.44], [4.9, 8.34, 22.9], [3.28, 2.08, 23.11], [4.9, 6.54, 23.24], [6.53, 0.28, 23.45], [4.9, 2.96, 23.89], [4.92, 9.68, 24.59], [3.27, 4.54, 24.55], [4.9, 6.18, 25.23], [3.25, 8.87, 25.67], [4.89, 2.62, 25.92], [6.54, 7.06, 25.98], [4.88, 0.82, 26.24], [3.27, 3.58, 26.67], [3.26, 10.1, 27.34], [4.92, 5.0, 27.3], [6.53, 6.67, 28.0], [4.93, 9.39, 28.32], [4.92, 7.62, 28.43], [6.54, 9.09, 6.77], [6.54, 7.31, 6.86], [8.17, 9.97, 7.22], [8.17, 6.6, 7.91], [6.54, 1.52, 7.9], [8.17, 2.94, 8.55], [6.54, 5.7, 8.99], [8.17, 9.67, 9.25], [6.54, 3.89, 9.28], [8.17, 7.84, 9.56], [6.54, 0.34, 9.99], [6.54, 6.98, 10.68], [8.17, 1.98, 10.67], [6.54, 3.58, 11.32], [8.17, 6.24, 11.79], [6.54, 10.18, 11.99], [8.17, 4.44, 12.11], [6.54, 8.38, 12.33], [8.17, 0.86, 12.78], [8.17, 7.57, 13.44], [6.54, 2.48, 13.44], [8.17, 4.09, 14.1], [6.54, 6.76, 14.55], [8.17, 0.51, 14.77], [6.54, 4.96, 14.89], [8.17, 8.9, 15.11], [6.54, 1.39, 15.56], [6.54, 8.1, 16.22], [8.17, 3.0, 16.22], [6.54, 4.61, 16.88], [8.17, 7.29, 17.33], [6.54, 1.04, 17.55], [8.17, 5.49, 17.67], [6.54, 9.43, 17.89], [8.17, 1.91, 18.35], [8.17, 8.62, 19.0], [6.54, 3.52, 19.0], [8.17, 5.14, 19.66], [6.54, 7.81, 20.11], [8.17, 1.56, 20.33], [9.81, 6.01, 20.45], [8.17, 9.95, 20.67], [6.54, 2.44, 21.13], [6.54, 9.14, 21.78], [8.17, 4.05, 21.78], [9.81, 5.66, 22.44], [8.17, 8.34, 22.9], [6.53, 2.08, 23.11], [8.17, 6.53, 23.23], [9.79, 0.28, 23.43], [8.17, 2.95, 23.89], [8.15, 9.71, 24.57], [6.54, 4.55, 24.55], [8.16, 6.17, 25.22], [6.55, 8.9, 25.71], [8.18, 2.62, 25.92], [9.8, 7.03, 25.95], [8.2, 0.82, 26.24], [6.54, 3.55, 26.63], [6.54, 0.13, 27.46], [8.17, 4.97, 27.33], [0.0, 6.75, 27.94], [8.18, 9.37, 28.36], [8.16, 7.59, 28.4], [8.72, 4.9, 50.36], [1.39, 2.36, 50.77], [1.41, 2.38, 48.31], [3.85, 2.35, 48.3], [8.78, 2.41, 48.26], [1.43, 4.82, 48.28], [1.38, 10.13, 48.24], [1.42, 2.4, 45.85], [3.86, 4.94, 45.77], [8.76, 4.94, 45.7], [1.41, 7.49, 45.66], [1.41, 7.49, 43.22], [8.75, 2.37, 43.22], [3.88, 2.41, 43.22], [1.43, 9.94, 43.22], [1.39, 5.03, 43.22], [1.41, 7.49, 40.77], [8.76, 4.94, 40.7], [3.86, 4.94, 40.7], [1.41, 2.39, 40.62], [1.41, 2.39, 38.18], [3.84, 2.37, 38.17], [8.78, 2.41, 38.18], [1.43, 4.85, 38.18], [1.39, 10.13, 38.18], [1.41, 2.38, 35.72], [3.8, 5.0, 35.81], [8.64, 4.85, 35.61], [1.47, 7.5, 35.87], [1.45, 7.45, 33.47], [8.7, 2.44, 32.82], [3.93, 1.94, 31.88], [1.55, 9.91, 33.38], [1.36, 4.99, 33.43], [1.23, 7.39, 30.89], [3.26, 4.86, 30.84], [3.82, 10.0, 50.36], [6.29, 7.45, 50.77], [6.31, 7.48, 48.31], [8.75, 7.45, 48.3], [3.87, 7.51, 48.26], [6.33, 9.92, 48.28], [6.28, 5.03, 48.24], [6.33, 7.49, 45.85], [8.76, 10.04, 45.77], [3.86, 10.04, 45.7], [6.31, 2.39, 45.66], [6.31, 2.39, 43.22], [3.84, 7.47, 43.22], [8.78, 7.51, 43.22], [6.33, 4.85, 43.22], [6.29, 10.13, 43.22], [6.31, 2.39, 40.77], [3.86, 10.04, 40.7], [8.76, 10.04, 40.7], [6.31, 7.49, 40.62], [6.31, 7.49, 38.18], [8.75, 7.47, 38.17], [3.88, 7.51, 38.18], [6.33, 9.94, 38.18], [6.29, 5.03, 38.18], [6.3, 7.49, 35.72], [8.73, 10.1, 35.65], [3.98, 10.09, 35.63], [5.89, 2.67, 34.74], [6.3, 2.22, 32.3], [3.87, 7.3, 33.21], [8.82, 7.54, 33.37], [6.29, 4.58, 31.75], [6.44, 10.03, 32.83], [6.8, 1.77, 29.78], [9.18, 10.06, 31.04]], "largest_force_eV_per_A": 0.059}, "notes_on_the_results": {"warnings": ["ScAlCO's bare levels, and so the dipole, are those of its partly filled plane, and may be far from a real surface's. So may the line-up, where the crystals hardly bond.", "Rb₂SnCl₆'s bare levels, and so the dipole, are those of its partly filled plane, and may be far from a real surface's. So may the line-up, where the crystals hardly bond.", "In r²SCAN's narrower gaps the two crystals' bands overlap, so charge that passes between them may make the offsets too small.", "The joined cell has rearranged, moving an atom of Cl in Rb₂SnCl₆ by 1.4 Å, and another search could end elsewhere."]}, "run_times": ["structure search with the learned potential PET-MAD and D3 (264 atoms): 654 s on 16 vCPUs (AMD EPYC).", "r²SCAN+rVV10 potentials and edges of a bulk crystal in our DFT code, 2 runs (8 to 9 atoms): 5 to 10 s each on 16 vCPUs (AMD EPYC).", "HSE06 band edges of a bulk crystal in our DFT code, 2 runs (8 to 9 atoms): 6 to 7 s each on 16 vCPUs (AMD EPYC).", "r²SCAN+rVV10 relaxation of a slab in our DFT code, 3 runs (72 to 264 atoms): 30 to 800 s each on 16 vCPUs (AMD EPYC).", "r²SCAN+rVV10 single point of a slab in our DFT code, 3 runs (72 to 264 atoms): 19 to 247 s each on 16 vCPUs (AMD EPYC)."]}